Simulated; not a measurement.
{"material": "R-3m GeSb₂Te₄(0001) on I4₁/amd CaCrO₄(100)", "family": "junctions of semiconductors and insulators", "design": {"substrate": "CaCrO4", "film": "GeSb2Te4", "fit": 1}, "method": "One abrupt interface between two stoichiometric slabs in vacuum, at 0 K, with the film strained to the substrate. Indices are on the axes of each space group's standard setting. Each crystal was relaxed beforehand in r²SCAN+rVV10 in VASP. The learned potential PET-MAD ranked its faces and endings, and with D3 chose the arrangement, and but for magnetic metals and some other magnets set the film's thinning and inner displacements and each slab's far face, which DFT holds as they are. r²SCAN+rVV10 in our DFT code (PAW, 480 eV, dipole correction) relaxed up to 6 Å on each side of the interface, and the same atoms of each slab alone, for up to three pairs of endings. The values are those of the pair with the highest work of separation less the cost of its two cuts, which is the potential's less what the bare slabs gain in DFT. Band edges are those of the unstrained bulk crystals in HSE06, plus any spin–orbit shift, lined up by the atoms' potentials in each slab's middle, and followed to the interface along any field there. The spin–orbit shifts of GeSb₂Te₄ are HSE06's own, on that build. They're how far the whole zone's edges move, against the mean potential, when the coupling is turned on.", "check_against_measurements": {"summary": "The valence offsets were compared with published measurements on 103 pairs, whatever face was measured, and the conduction offsets on 40, many of them derived from measured gaps. They were 0.91 and 0.93 eV off (root mean square). Half of the valence offsets were within 0.38 eV, but 19 missed by over 1 eV, and the worst by 3.9 eV. Sorted afterwards, those with a face that is said to be made neutral by a partly filled plane, or with a warning of a field, did no better than predicting no change, and those with a gap of over 6 eV were about 1.2 eV off. The work and the dipole are unchecked. About a fifth of the library was added after this comparison: most of its magnets, ordered alloys and semimetals, every crystal of over 24 atoms, and those with Pr, Nd or a noble gas.", "properties": {"valence offset": {"bar": "missed, with a mean error in a change of 0.92 eV, against a bar of 0.35 and 1.76 for predicting no change", "least_change_taken_as_resolved": "0.95 eV"}, "conduction offset": {"bar": "missed, with a mean error in a change of 0.70 eV, against a bar of 0.35 and 1.42 for predicting no change", "least_change_taken_as_resolved": "0.95 eV"}}}, "known_limit": "Our DFT code often warns that a k-mesh, which is shifted off Γ, lacks the crystal's symmetry. For 107 bulk crystals with that warning, the HSE06 gaps were within 0.1 eV of VASP's. Its effect on the slabs is untested.", "warnings": ["GeSb₂Te₄ is a small ordered cell, which stands for a crystal whose mixed atoms are usually disordered. Its gap and band edges may differ from a random one's by a few tenths of an eV.", "Nothing tests how far the two crystals would react in time, or whether this interface could be grown. Other faces, endings or oxygen contents can give very different values."], "caution": "Some of these results are doubtful; see the notes after them.", "substrate": {"formula": "CaCrO4", "space_group": "I4_1/amd", "lattice_lengths_A": [7.217, 7.217, 6.256], "face": "(100)", "cells_in_the_ending": 1, "outer_planes_before_relaxing": "O₂, Ca₂Cr₂O₄ at 1.3 Å, O₂ at 2.6 Å", "on_the_relaxed_bare_face": "each element's outermost atom lies at a depth of 0.0 Å for O, 1.2 Å for Cr and 1.3 Å for Ca", "hse06_gap_eV": 3.56, "r2scan_rvv10_gap_without_spin_orbit_coupling_eV": 2.47, "spin_orbit_coupling_included": false, "bare_ionisation_energy_eV": 8.56, "bare_electron_affinity_eV": 5.0}, "film": {"formula": "GeSb2Te4", "space_group": "R-3m", "lattice_lengths_A": [4.26, 4.26, 41.25], "face": "(0001)", "cells_in_the_ending": 1, "outer_planes_before_relaxing": "Te, Sb at 1.7 Å", "on_the_relaxed_bare_face": "each element's outermost atom lies at a depth of 0.0 Å for Te, 1.7 Å for Sb and 5.5 Å for Ge", "note": "The lattice lengths are the unstrained crystal's, and the bare levels the strained film's.", "hse06_gap_eV": 0.12, "r2scan_rvv10_gap_without_spin_orbit_coupling_eV": 0.31, "spin_orbit_coupling_included": true, "bare_ionisation_energy_eV": 4.48, "bare_electron_affinity_eV": 4.36}, "fit": "6 cells of GeSb₂Te₄(0001) on 2 of CaCrO₄(100), with [10-10] along [010], in 90.3 Å² and 204 atoms; the film is strained by −2.1% and −2.2% in the plane and +2.3% along its normal", "values": {"valence_offset_eV": 3.41, "conduction_offset_eV": -0.03, "work_of_separation_J_per_m2": 0.31, "shortest_distance_across_A": 3.07, "interface_dipole_eV": -0.67, "alignment": "between types I and II, as the two conduction edges are nearly level"}, "standard_errors": {"valence_offset_eV": 0.2, "conduction_offset_eV": 0.2, "interface_dipole_eV": 0.2}, "definitions": {"valence_offset_eV": "The film's valence edge less the substrate's.", "conduction_offset_eV": "The film's conduction edge less the substrate's.", "work_of_separation_J_per_m2": "The energy to part the interface into two relaxed slabs, with the film still strained.", "shortest_distance_across_A": "The shortest distance between an atom of the substrate and one of the film.", "interface_dipole_eV": "How far joining raises the film's levels against the substrate's, from where a common vacuum level puts them.", "standard_errors": "Rough allowances for tied endings, a field in a slab, charge in r²SCAN's bands or a semimetal's gap on the k-mesh. They aren't statistical, and leave out the method's own error."}, "search": ["the learned potential PET-MAD, with D3's dispersion, relaxed 32 placings, and has a work of separation of 0.34 J/m² for this one", "CaCrO₄ ends, before relaxing and in one cell of its face, in O₂, Ca₂Cr₂O₄ at 1.3 Å, O₂ at 2.6 Å", "GeSb₂Te₄ ends, before relaxing and in one cell of its face, in Te, Sb at 1.7 Å"], "other_endings": [], "bonding": "shortest distance across 3.07 Å (Te–O, the film's atom first); contacts within 1.17 times their covalent radii and 0.7 Å of both atoms' shortest: none", "structure": {"cell_A": [[0.0, 7.217, 0.0], [-12.512, 0.0, 0.0], [0.0, 0.0, 57.6]], "symbols": "O O Ca Ca Cr Cr O O O O O O O O Ca Ca Cr Cr O O O O O O O O Ca Ca Cr Cr O O O O O O O O Ca Ca Cr Cr O O O O O O O O Ca Ca Cr Cr O O O O O O O O Ca Ca Cr Cr O O O O O O O O Ca Ca Cr Cr O O O O O O O O Ca Ca Cr Cr O O O O O O O O Ca Ca Cr Cr O O O O O O O O Ca Ca Cr Cr O O O O O O Te Sb Te Ge Te Sb Te Te Sb Te Ge Te Sb Te Te Sb Te Ge Te Sb Te Te Sb Te Ge Te Sb Te Te Sb Te Ge Te Sb Te Te Sb Te Ge Te Sb Te Te Sb Te Ge Te Sb Te Te Sb Te Ge Te Sb Te Te Sb Te Ge Te Sb Te Te Sb Te Ge Te Sb Te Te Sb Te Ge Te Sb Te Te Sb Te Ge Te Sb Te", "substrate_atoms": 120, "positions_from_the_learned_potential_A": [[-4.13, 7.2, 6.63], [-3.68, 3.6, 6.63], [-1.62, 3.6, 7.98], [-6.2, 7.21, 7.98], [-3.1, 7.21, 7.86], [-4.72, 3.6, 7.86], [-2.08, 5.91, 7.82], [-5.74, 4.9, 7.82], [-2.08, 1.29, 7.8], [-5.74, 2.3, 7.81], [-3.75, 3.59, 9.2], [-4.07, 7.21, 9.2], [-1.01, 3.6, 10.21], [-0.55, 0.0, 10.21], [-4.68, 7.22, 11.49], [-3.14, 3.61, 11.49], [-6.26, 3.61, 11.51], [-1.56, 7.22, 11.51], [-5.27, 2.31, 11.52], [-2.55, 1.3, 11.51], [-5.27, 4.91, 11.51], [-2.55, 5.91, 11.51], [-0.55, 7.22, 12.8], [-1.01, 3.61, 12.8], [-4.14, 0.0, 13.79], [-3.68, 3.61, 13.79], [-1.56, 3.61, 15.1], [-6.26, 0.0, 15.1], [-3.13, 0.0, 15.1], [-4.69, 3.61, 15.1], [-2.12, 5.91, 15.1], [-5.7, 4.92, 15.1], [-2.12, 1.31, 15.1], [-5.7, 2.3, 15.1], [-3.68, 3.61, 16.41], [-4.14, 0.0, 16.41], [-1.01, 3.61, 17.4], [-0.55, 0.0, 17.4], [-4.68, 0.0, 18.69], [-3.14, 3.61, 18.68], [-6.27, 3.62, 18.69], [-1.56, 7.21, 18.69], [-5.27, 2.32, 18.72], [-2.55, 1.29, 18.71], [-5.27, 4.92, 18.68], [-2.55, 5.91, 18.68], [-0.55, 7.19, 20.0], [-1.02, 3.59, 20.0], [-4.06, 7.12, 21.02], [-3.77, 3.72, 21.02], [-1.63, 3.64, 22.19], [-6.21, 7.21, 22.19], [-3.1, 0.03, 22.35], [-4.73, 3.6, 22.34], [-2.1, 5.94, 22.56], [-5.73, 4.9, 22.54], [-2.08, 1.32, 22.28], [-5.76, 2.31, 22.27], [-3.69, 3.46, 23.58], [-4.15, 0.17, 23.58], [-10.39, 7.2, 6.63], [-9.94, 3.6, 6.63], [-7.87, 3.6, 7.98], [-12.46, 7.21, 7.98], [-9.36, 7.21, 7.86], [-10.97, 3.6, 7.86], [-8.34, 5.91, 7.82], [-12.0, 4.9, 7.82], [-8.34, 1.29, 7.8], [-11.99, 2.3, 7.81], [-10.01, 3.59, 9.2], [-10.32, 7.21, 9.2], [-7.26, 3.6, 10.21], [-6.81, 0.0, 10.21], [-10.93, 7.22, 11.49], [-9.4, 3.61, 11.49], [-0.01, 3.61, 11.51], [-7.81, 7.22, 11.51], [-11.52, 2.31, 11.52], [-8.81, 1.3, 11.51], [-11.52, 4.91, 11.51], [-8.8, 5.91, 11.51], [-6.81, 7.22, 12.8], [-7.27, 3.61, 12.8], [-10.39, 0.0, 13.79], [-9.94, 3.61, 13.79], [-7.82, 3.61, 15.1], [0.0, 0.0, 15.1], [-9.38, 0.0, 15.1], [-10.95, 3.61, 15.1], [-8.37, 5.91, 15.1], [-11.96, 4.92, 15.1], [-8.37, 1.31, 15.1], [-11.96, 2.3, 15.1], [-9.94, 3.61, 16.41], [-10.39, 0.0, 16.41], [-7.27, 3.61, 17.4], [-6.81, 0.0, 17.4], [-10.94, 7.22, 18.68], [-9.4, 3.61, 18.69], [-0.01, 3.6, 18.69], [-7.81, 0.01, 18.69], [-11.53, 2.3, 18.69], [-8.81, 1.31, 18.68], [-11.53, 4.9, 18.71], [-8.81, 5.92, 18.71], [-6.8, 0.02, 20.0], [-7.28, 3.64, 20.0], [-10.31, 0.11, 21.02], [-10.03, 3.52, 21.02], [-7.88, 3.6, 22.19], [-12.46, 0.03, 22.19], [-9.36, 7.21, 22.35], [-10.98, 3.64, 22.35], [-8.33, 5.92, 22.29], [-12.01, 4.92, 22.28], [-8.36, 1.3, 22.54], [-11.98, 2.33, 22.55], [-9.94, 3.77, 23.59], [-10.4, 7.08, 23.58], [-1.83, 6.62, 50.97], [-3.91, 5.42, 49.23], [-1.83, 4.22, 47.18], [-1.83, 6.62, 45.49], [-3.92, 5.42, 43.76], [-3.92, 0.61, 41.71], [-1.83, 6.63, 39.97], [-3.92, 5.42, 36.93], [-1.83, 4.22, 35.19], [-1.83, 6.62, 33.14], [-3.92, 5.42, 31.42], [-3.92, 0.6, 29.77], [-1.83, 6.63, 27.68], [-3.92, 5.43, 25.97], [-6.0, 6.62, 50.97], [-8.08, 5.42, 49.23], [-6.0, 4.22, 47.18], [-6.0, 6.62, 45.49], [-8.09, 5.42, 43.76], [-8.09, 0.61, 41.71], [-6.0, 6.63, 39.97], [-8.09, 5.42, 36.93], [-6.0, 4.22, 35.19], [-6.0, 6.62, 33.14], [-8.09, 5.42, 31.42], [-8.1, 0.62, 29.75], [-6.0, 6.63, 27.67], [-8.07, 5.44, 25.93], [-3.92, 3.02, 50.97], [-6.0, 1.81, 49.23], [-3.92, 0.61, 47.18], [-3.92, 3.01, 45.49], [-6.0, 1.82, 43.76], [-6.0, 4.22, 41.71], [-3.92, 3.02, 39.97], [-6.0, 1.81, 36.93], [-3.92, 0.61, 35.19], [-3.92, 3.02, 33.14], [-6.0, 1.81, 31.42], [-5.99, 4.23, 29.75], [-3.91, 3.04, 27.65], [-6.02, 1.83, 25.93], [-10.17, 6.62, 50.97], [-12.25, 5.42, 49.23], [-10.17, 4.22, 47.18], [-10.17, 6.62, 45.49], [-12.26, 5.42, 43.76], [-12.26, 0.61, 41.71], [-10.18, 6.63, 39.97], [-12.26, 5.42, 36.93], [-10.17, 4.22, 35.19], [-10.18, 6.62, 33.14], [-12.26, 5.42, 31.42], [-12.25, 0.62, 29.74], [-10.17, 6.65, 27.65], [-12.27, 5.44, 25.94], [-8.09, 3.02, 50.97], [-10.17, 1.81, 49.23], [-8.09, 0.61, 47.18], [-8.09, 3.01, 45.49], [-10.18, 1.82, 43.76], [-10.17, 4.22, 41.71], [-8.09, 3.02, 39.97], [-10.18, 1.81, 36.93], [-8.09, 0.61, 35.19], [-8.09, 3.02, 33.14], [-10.17, 1.81, 31.42], [-10.18, 4.21, 29.77], [-8.09, 3.02, 27.67], [-10.17, 1.81, 25.97], [-12.26, 3.02, 50.97], [-1.83, 1.81, 49.23], [-12.26, 0.61, 47.18], [-12.26, 3.01, 45.49], [-1.83, 1.82, 43.76], [-1.83, 4.22, 41.71], [-12.26, 3.02, 39.97], [-1.83, 1.81, 36.93], [-12.26, 0.61, 35.19], [-12.26, 3.02, 33.14], [-1.83, 1.81, 31.42], [-1.84, 4.22, 29.74], [-12.26, 3.02, 27.68], [-1.82, 1.83, 25.93]], "relaxed_positions_A": [[-4.13, 7.2, 6.63], [-3.68, 3.6, 6.63], [-1.62, 3.6, 7.98], [-6.2, 7.21, 7.98], [-3.1, 7.21, 7.86], [-4.72, 3.6, 7.86], [-2.08, 5.91, 7.82], [-5.74, 4.9, 7.82], [-2.08, 1.29, 7.8], [-5.74, 2.3, 7.81], [-3.75, 3.59, 9.2], [-4.07, 7.21, 9.2], [-1.01, 3.6, 10.21], [-0.55, 0.0, 10.21], [-4.68, 7.22, 11.49], [-3.14, 3.61, 11.49], [-6.26, 3.61, 11.51], [-1.56, 7.22, 11.51], [-5.27, 2.31, 11.52], [-2.55, 1.3, 11.51], [-5.27, 4.91, 11.51], [-2.55, 5.91, 11.51], [-0.55, 7.22, 12.8], [-1.01, 3.61, 12.8], [-4.14, 0.0, 13.79], [-3.68, 3.61, 13.79], [-1.56, 3.61, 15.1], [-6.26, 0.0, 15.1], [-3.13, 0.0, 15.1], [-4.69, 3.61, 15.1], [-2.12, 5.91, 15.1], [-5.7, 4.92, 15.1], [-2.12, 1.31, 15.1], [-5.7, 2.3, 15.1], [-3.68, 3.61, 16.41], [-4.14, 0.0, 16.41], [-1.01, 3.61, 17.4], [-0.55, 0.0, 17.4], [-4.68, 0.0, 18.7], [-3.14, 3.61, 18.7], [-6.27, 3.62, 18.7], [-1.56, 7.21, 18.7], [-5.27, 2.32, 18.71], [-2.55, 1.29, 18.71], [-5.27, 4.92, 18.68], [-2.55, 5.91, 18.68], [-0.55, 7.19, 20.0], [-1.02, 3.59, 20.0], [-4.08, 7.13, 21.01], [-3.75, 3.72, 21.0], [-1.62, 3.63, 22.23], [-6.21, 7.21, 22.23], [-3.1, 0.03, 22.33], [-4.73, 3.6, 22.32], [-2.1, 5.94, 22.52], [-5.73, 4.9, 22.51], [-2.07, 1.32, 22.25], [-5.75, 2.31, 22.24], [-3.7, 3.47, 23.56], [-4.13, 0.16, 23.57], [-10.39, 7.2, 6.63], [-9.94, 3.6, 6.63], [-7.87, 3.6, 7.98], [-12.46, 7.21, 7.98], [-9.36, 7.21, 7.86], [-10.97, 3.6, 7.86], [-8.34, 5.91, 7.82], [-12.0, 4.9, 7.82], [-8.34, 1.29, 7.8], [-11.99, 2.3, 7.81], [-10.01, 3.59, 9.2], [-10.32, 7.21, 9.2], [-7.26, 3.6, 10.21], [-6.81, 0.0, 10.21], [-10.93, 7.22, 11.49], [-9.4, 3.61, 11.49], [-0.01, 3.61, 11.51], [-7.81, 7.22, 11.51], [-11.52, 2.31, 11.52], [-8.81, 1.3, 11.51], [-11.52, 4.91, 11.51], [-8.8, 5.91, 11.51], [-6.81, 7.22, 12.8], [-7.27, 3.61, 12.8], [-10.39, 0.0, 13.79], [-9.94, 3.61, 13.79], [-7.82, 3.61, 15.1], [0.0, 0.0, 15.1], [-9.38, 0.0, 15.1], [-10.95, 3.61, 15.1], [-8.37, 5.91, 15.1], [-11.96, 4.92, 15.1], [-8.37, 1.31, 15.1], [-11.96, 2.3, 15.1], [-9.94, 3.61, 16.41], [-10.39, 0.0, 16.41], [-7.27, 3.61, 17.4], [-6.81, 0.0, 17.4], [-10.94, 7.22, 18.7], [-9.4, 3.61, 18.7], [-0.01, 3.6, 18.7], [-7.81, 0.01, 18.7], [-11.53, 2.3, 18.69], [-8.81, 1.31, 18.68], [-11.52, 4.9, 18.71], [-8.81, 5.93, 18.71], [-6.8, 0.03, 20.0], [-7.28, 3.64, 20.0], [-10.33, 0.11, 21.0], [-10.0, 3.52, 21.01], [-7.87, 3.6, 22.23], [-12.46, 0.03, 22.23], [-9.36, 7.21, 22.32], [-10.98, 3.64, 22.33], [-8.33, 5.92, 22.25], [-12.01, 4.93, 22.25], [-8.35, 1.29, 22.51], [-11.98, 2.33, 22.52], [-9.95, 3.77, 23.57], [-10.38, 7.08, 23.56], [-1.83, 6.61, 50.95], [-3.91, 5.41, 49.21], [-1.83, 4.21, 47.16], [-1.83, 6.61, 45.46], [-3.92, 5.41, 43.74], [-3.92, 0.6, 41.69], [-1.83, 6.62, 39.95], [-3.92, 5.41, 36.91], [-1.83, 4.21, 35.17], [-1.83, 6.61, 33.12], [-3.92, 5.41, 31.4], [-3.92, 0.61, 29.72], [-1.83, 6.61, 27.65], [-3.92, 5.43, 25.93], [-6.0, 6.61, 50.95], [-8.08, 5.41, 49.21], [-6.0, 4.21, 47.16], [-6.0, 6.61, 45.46], [-8.09, 5.41, 43.74], [-8.09, 0.6, 41.69], [-6.0, 6.62, 39.95], [-8.09, 5.41, 36.91], [-6.0, 4.21, 35.17], [-6.0, 6.61, 33.12], [-8.09, 5.41, 31.4], [-8.1, 0.61, 29.69], [-6.0, 6.62, 27.64], [-8.06, 5.44, 25.9], [-3.92, 3.01, 50.95], [-6.0, 1.8, 49.21], [-3.92, 0.6, 47.16], [-3.92, 3.0, 45.46], [-6.0, 1.81, 43.74], [-6.0, 4.21, 41.69], [-3.92, 3.01, 39.95], [-6.0, 1.8, 36.91], [-3.92, 0.6, 35.17], [-3.92, 3.01, 33.12], [-6.0, 1.8, 31.4], [-5.99, 4.22, 29.69], [-3.91, 3.04, 27.62], [-6.03, 1.83, 25.9], [-10.17, 6.61, 50.95], [-12.25, 5.41, 49.21], [-10.17, 4.21, 47.16], [-10.17, 6.61, 45.46], [-12.26, 5.41, 43.74], [-12.26, 0.6, 41.69], [-10.17, 6.62, 39.95], [-12.26, 5.41, 36.91], [-10.17, 4.21, 35.17], [-10.17, 6.61, 33.12], [-12.26, 5.41, 31.4], [-12.25, 0.61, 29.68], [-10.18, 6.64, 27.62], [-12.28, 5.44, 25.9], [-8.09, 3.01, 50.95], [-10.17, 1.8, 49.21], [-8.09, 0.6, 47.16], [-8.09, 3.0, 45.46], [-10.17, 1.81, 43.74], [-10.17, 4.21, 41.69], [-8.09, 3.01, 39.95], [-10.17, 1.8, 36.91], [-8.09, 0.6, 35.17], [-8.09, 3.01, 33.12], [-10.17, 1.8, 31.4], [-10.17, 4.22, 29.72], [-8.09, 3.01, 27.64], [-10.17, 1.82, 25.93], [-12.26, 3.01, 50.95], [-1.83, 1.8, 49.21], [-12.26, 0.6, 47.16], [-12.26, 3.0, 45.46], [-1.83, 1.81, 43.74], [-1.83, 4.21, 41.69], [-12.26, 3.01, 39.95], [-1.83, 1.8, 36.91], [-12.26, 0.6, 35.17], [-12.26, 3.01, 33.12], [-1.83, 1.8, 31.4], [-1.84, 4.22, 29.68], [-12.26, 3.01, 27.65], [-1.81, 1.83, 25.9]], "largest_force_eV_per_A": 0.013}, "notes_on_the_results": {"warnings": ["Spin–orbit coupling may close or invert GeSb₂Te₄'s gap, so its edges may be out by a few tenths of an eV.", "In r²SCAN's narrower gaps the two crystals' bands overlap, so charge that passes between them may make the offsets too small.", "The comparison with measurements had no search of the whole zone, and took every spin–orbit shift from r²SCAN, so it doesn't test how the edges of GeSb₂Te₄ are found here."]}, "run_times": ["structure search with the learned potential PET-MAD and D3 (204 atoms): 363 s on 16 vCPUs (Intel Xeon).", "r²SCAN+rVV10 potentials and edges of a bulk crystal in our DFT code, 2 runs (7 to 12 atoms): 6 to 18 s each on 16 vCPUs (Intel Xeon).", "HSE06 band edges of a bulk crystal in our DFT code, 2 runs (7 to 12 atoms): 11 to 31 s each on 16 vCPUs (AMD EPYC, Intel Xeon).", "r²SCAN+rVV10 relaxation of a slab in our DFT code, 3 runs (84 to 204 atoms): 61 to 526 s each on 16 vCPUs (AMD EPYC).", "r²SCAN+rVV10 single point of a slab in our DFT code, 3 runs (84 to 204 atoms): 124 to 1,062 s each on 16 vCPUs (AMD EPYC, Intel Xeon).", "HSE06 band edges of CaCrO₄, at listed points and over the zone, in our DFT code (12 atoms): 13 s on 16 vCPUs (AMD EPYC).", "HSE06 band edges of GeSb₂Te₄, at listed points and over the zone, in our DFT code (7 atoms): 35 s on 16 vCPUs (Intel Xeon).", "HSE06 band edges of GeSb₂Te₄ over the zone, without and with spin–orbit coupling, each started from r²SCAN, in our DFT code (7 atoms): 131 s on 16 vCPUs (Intel Xeon)."]}